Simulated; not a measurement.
{"formula": "Sr2TeAt2", "space_group": "P-3m1", "property": "band gap", "method": {"name": "HSE06, without phonons or spin–orbit coupling, but for the values that name the coupling", "program": "dft", "known_error": "We have no test against measurement on compounds of Po or At, and in our tests on 56 of Tl, Pb or Bi, HSE06 without spin–orbit coupling missed the measured gap by 0.5 eV on average, and was usually too wide."}, "notes": ["The change that spin–orbit coupling makes to the gap is from HSE06 made self-consistent with it.", "In our tests on 16 gaps under 4 eV, HSE06 with the coupling was 0.2 eV narrower than measured on average, and it can be 1 eV narrower in an ionic crystal.", "The remaining notes are on the crystal's structure and ground state.", "Nearly all the compounds of At from which the hull is built are copies of like elements' compounds, so a missing competing phase is likelier than usual.", "Spin–orbit coupling, left out unless a result names it, is strong in At. In our r²SCAN tests it raised four astatides' formation energies by 0.2 eV per At atom, lowered KAtF₄'s by as much, and narrowed the astatides' gaps by up to 0.9 eV."], "structure": {"cell": {"a": 4.753, "c": 11.136}, "sites": [["Sr", "2d", "1/3", "2/3", 0.172], ["Te", "1a", 0, 0, 0], ["At", "2d", "1/3", "2/3", 0.6534]], "relaxed_in": "r²SCAN+rVV10", "starting_structure": "a guess, made by putting other elements into another crystal's structure, with its cell estimated from like compounds, by learned potentials and a fit to DFT's volumes"}, "values": {"band_gap_eV": 3.27, "gap_type": "indirect", "valence_top_at": "Γ", "conduction_bottom_at": "M", "least_direct_gap_eV": 3.71, "least_direct_gap_at": "Γ", "band_gap_with_spin_orbit_eV": 2.58, "least_direct_gap_with_spin_orbit_eV": 3.01}, "ground_state": {"method": "r²SCAN+rVV10", "program": "dft", "energy_above_hull_meV_per_atom": 2, "band_gap_eV": 2.85, "band_gap_with_spin_orbit_eV": 2.21, "magnetic_order": "none"}, "run_times": {"this_property": ["HSE06 single point with band energies (5 atoms, 50 k-points, bands at 3 k-points): 32 s on 16 vCPUs (Intel Xeon).", "HSE06 single point (5 atoms, 36 k-points): 10 s on 16 vCPUs (Intel Xeon).", "HSE06+SOC single point (5 atoms, 36 k-points): 91 s on 16 vCPUs (Intel Xeon).", "Together these used 35 vCPU-minutes."]}}